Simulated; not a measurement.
{"material": "I4₁/amd Sn(100) on P-43m Cu₃VSe₄(110)", "family": "metals on semiconductors and insulators", "design": {"substrate": "Cu3VSe4", "film": "Sn", "fit": 1}, "method": "One abrupt interface between two stoichiometric slabs in vacuum, at 0 K, with the film strained to the substrate. Indices are on the axes of each space group's standard setting. Each crystal was relaxed beforehand in r²SCAN+rVV10 in VASP. The learned potential PET-MAD ranked its faces and endings, and with D3 chose the arrangement, and but for magnetic metals and some other magnets set the film's thinning and inner displacements and each slab's far face, which DFT holds as they are. r²SCAN+rVV10 in our DFT code (PAW, 480 eV, dipole correction) relaxed up to 6 Å on each side of the interface, and the same atoms of each slab alone, for up to three pairs of endings. The values are those of the pair with the highest work of separation less the cost of its two cuts, which is the potential's less what the bare slabs gain in DFT. Band edges are those of the unstrained bulk crystals in HSE06, plus any spin–orbit shift from r²SCAN in VASP, lined up by the atoms' potentials in each slab's middle, and followed to the interface along any field there.", "check_against_measurements": {"summary": "The barriers were compared with published measurements on 249 pairs, whatever face was measured and with a pair's two barriers related by its measured gap, and were 0.45 eV off for electrons and 0.53 for holes (root mean square), with the largest misses on wide gaps. Their differences between two substrates under one metal beat predicting none, though for electrons only narrowly without the gaps of over 5 eV, but those between two metals on one substrate didn't: they were 0.44 eV off against 0.38, though 70% of those measured at 0.2 eV or more had the right sign. The works were compared with those of 62 pairs, mostly from liquid drops on ceramics or glass and then raised by 28% (the median by which the solid metals' calculated surface energies exceed their liquids' measured surface tensions), and were 0.76 J/m² too high on average, most of all on nitrides, SiC and diamond, and their differences were worse than predicting none (1.04 against 0.54 J/m²). The dipole is unchecked. Where two metals' barriers were calculated to differ by 0.65 eV or more, the measured difference was typically a third of that, so a ranking of metals is the calculation's, and may not hold in real contacts. The 25 electron barriers that were calculated at 0.6 eV or less, with 1.5 eV or more for holes, were 0.5 eV too low on average. About a fifth of the library was added after this comparison: most of its magnets, ordered alloys and semimetals, every crystal of over 24 atoms, and those with Pr, Nd or a noble gas. Eleven electron barriers with those metals, seven of them Cr's, were then 0.77 eV off, or 0.43 without Cr on BN, which was 2.2 eV too low. Three more were stopped unfinished.", "properties": {"electron barrier": {"bar": "missed, with an error in a change of substrate of 0.63 eV, against a bar of 0.40 and 1.31 for predicting no change", "least_change_taken_as_resolved": "0.65 eV"}, "hole barrier": {"bar": "missed, with an error in a change of substrate of 0.80 eV, against a bar of 0.40 and 1.71 for predicting no change", "least_change_taken_as_resolved": "0.8 eV"}}, "failed": {"a barrier's change between two metals on one substrate": "an error of 0.44 eV, against a bar of 0.40 and 0.38 for predicting no change", "work of separation": "an error in a change of 1.04 J/m², against a bar of 0.45 and 0.54 for predicting no change"}}, "known_limit": "Against measurements of liquid metals on crystals with a gap, this method's works of separation did worse than predicting no change. They are those of ideal, clean faces, and can be many times the measured ones, above all on diamond, SiC and nitrides.", "warnings": ["Nothing tests how far the two crystals would react in time, or whether this interface could be grown. Other faces, endings or oxygen contents can give very different values."], "caution": "Some of these results are doubtful; see the notes after them.", "substrate": {"formula": "Cu3VSe4", "space_group": "P-43m", "lattice_lengths_A": [5.546, 5.546, 5.546], "face": "(110)", "cells_in_the_ending": 1, "outer_planes_before_relaxing": "CuSe, CuVSe₂ at 2.0 Å (the cut goes through a plane of Cu₂Se₂, and leaves it partly filled, with CuSe)", "on_the_relaxed_bare_face": "each element's outermost atom lies at a depth of 0.0 Å for Se, 0.3 Å for Cu and 1.9 Å for V", "hse06_gap_eV": 1.7, "r2scan_rvv10_gap_without_spin_orbit_coupling_eV": 0.99, "spin_orbit_coupling_included": true, "bare_ionisation_energy_eV": 5.08, "bare_electron_affinity_eV": 3.38}, "film": {"formula": "Sn", "space_group": "I4_1/amd", "lattice_lengths_A": [5.836, 5.836, 3.185], "face": "(100)", "cells_in_the_ending": 1, "outer_planes_before_relaxing": "Sn₂, Sn₂ at 2.9 Å", "note": "The lattice lengths are the unstrained crystal's, and the bare levels the strained film's.", "bare_work_function_eV": 4.07}, "fit": "5 cells of Sn(100) on 2 of Cu₃VSe₄(110), with [010] along [001], in 87.0 Å² and 136 atoms; the film is strained by −1.5% and −5.0% in the plane and +2.6% along its normal", "values": {"electron_barrier_eV": 0.97, "hole_barrier_eV": 0.73, "work_of_separation_J_per_m2": 0.74, "shortest_distance_across_A": 2.64, "interface_dipole_eV": -0.28}, "standard_errors": {}, "definitions": {"electron_barrier_eV": "The substrate's conduction edge less the Fermi level.", "hole_barrier_eV": "The Fermi level less the substrate's valence edge.", "work_of_separation_J_per_m2": "The energy to part the interface into two relaxed slabs, with the film still strained.", "shortest_distance_across_A": "The shortest distance between an atom of the substrate and one of the film.", "interface_dipole_eV": "How far joining raises the film's levels against the substrate's, from where a common vacuum level puts them."}, "search": ["the learned potential PET-MAD, with D3's dispersion, relaxed 32 placings, and has a work of separation of 0.74 J/m² for this one", "Cu₃VSe₄ ends, before relaxing and in one cell of its face, in CuSe, CuVSe₂ at 2.0 Å (the cut goes through a plane of Cu₂Se₂, and leaves it partly filled, with CuSe)", "Sn ends, before relaxing and in one cell of its face, in Sn₂, Sn₂ at 2.9 Å"], "other_endings": [], "bonding": "shortest distance across 2.64 Å (Sn–Cu, the film's atom first); contacts within 1.17 times their covalent radii and 0.7 Å of both atoms' shortest: Sn–Cu 6.9 per nm² at 2.64–2.91 Å, Sn–Se 2.3 per nm² at 2.93–3.02 Å", "structure": {"cell_A": [[5.546, 0.0, 0.0], [0.0, 15.688, 0.0], [0.0, 0.0, 48.0]], "symbols": "Cu Se Cu V Se Se Se Cu Cu Se Cu V Se Se Se Cu Cu Se Cu V Se Se Se Cu Cu Se Cu V Se Se Se Cu Cu Se Cu V Se Se Se Cu Cu Se Cu V Se Se Se Cu Cu Se Cu V Se Se Se Cu Cu Se Cu V Se Se Se Cu Cu Se Cu V Se Se Se Cu Cu Se Cu V Se Se Se Cu Cu Se Cu V Se Se Se Cu Cu Se Cu V Se Se Se Cu Sn Sn Sn Sn Sn Sn Sn Sn Sn Sn Sn Sn Sn Sn Sn Sn Sn Sn Sn Sn Sn Sn Sn Sn Sn Sn Sn Sn Sn Sn Sn Sn Sn Sn Sn Sn Sn Sn Sn Sn", "substrate_atoms": 96, "positions_from_the_learned_potential_A": [[3.09, 2.01, 7.1], [4.11, 0.02, 6.64], [5.54, 0.0, 8.55], [2.76, 15.67, 8.57], [1.38, 1.98, 8.62], [1.46, 5.95, 8.49], [4.13, 15.66, 10.48], [2.73, 5.87, 10.51], [2.79, 1.95, 10.54], [4.13, 3.93, 10.58], [0.0, 3.92, 12.49], [2.77, 3.92, 12.49], [1.42, 5.84, 12.49], [1.42, 2.0, 12.49], [4.13, 3.92, 14.41], [2.77, 1.96, 14.45], [2.77, 5.88, 14.45], [4.13, 0.0, 14.49], [0.0, 0.0, 16.41], [2.77, 0.0, 16.41], [1.42, 1.92, 16.41], [1.42, 5.92, 16.41], [4.13, 0.0, 18.33], [2.77, 5.88, 18.37], [2.77, 1.96, 18.37], [4.13, 3.92, 18.42], [0.0, 3.92, 20.34], [2.77, 3.92, 20.34], [1.42, 5.84, 20.34], [1.42, 2.0, 20.34], [4.13, 3.92, 22.26], [2.77, 1.96, 22.3], [2.77, 5.88, 22.3], [4.13, 0.0, 22.34], [0.0, 0.0, 24.26], [2.77, 0.0, 24.26], [1.42, 1.92, 24.26], [1.42, 5.92, 24.26], [4.13, 0.0, 26.17], [2.79, 5.91, 26.23], [2.83, 2.0, 26.15], [4.19, 3.97, 26.12], [0.19, 3.96, 27.93], [2.91, 3.88, 28.1], [1.63, 5.85, 28.34], [1.57, 2.03, 28.15], [4.38, 3.62, 29.85], [2.87, 5.46, 30.38], [3.09, 9.85, 7.1], [4.11, 7.86, 6.64], [5.54, 7.84, 8.55], [2.76, 7.82, 8.57], [1.38, 9.82, 8.62], [1.46, 13.8, 8.49], [4.13, 7.82, 10.48], [2.73, 13.72, 10.51], [2.79, 9.8, 10.54], [4.13, 11.77, 10.58], [0.0, 11.77, 12.49], [2.77, 11.77, 12.49], [1.42, 13.69, 12.49], [1.42, 9.85, 12.49], [4.13, 11.77, 14.41], [2.77, 9.8, 14.45], [2.77, 13.73, 14.45], [4.13, 7.84, 14.49], [0.0, 7.84, 16.41], [2.77, 7.84, 16.41], [1.42, 9.76, 16.41], [1.42, 13.77, 16.41], [4.13, 7.84, 18.33], [2.77, 13.73, 18.37], [2.77, 9.8, 18.37], [4.13, 11.77, 18.42], [0.0, 11.77, 20.34], [2.77, 11.77, 20.34], [1.42, 13.69, 20.34], [1.42, 9.85, 20.34], [4.13, 11.77, 22.26], [2.77, 9.8, 22.3], [2.77, 13.73, 22.3], [4.13, 7.84, 22.34], [0.0, 7.84, 24.26], [2.77, 7.84, 24.26], [1.42, 9.76, 24.26], [1.42, 13.77, 24.26], [4.13, 7.87, 26.17], [2.74, 13.76, 26.26], [2.74, 9.8, 26.22], [4.08, 11.78, 26.19], [0.02, 11.75, 28.03], [2.75, 11.73, 28.12], [1.43, 13.68, 28.29], [1.46, 9.85, 28.23], [4.16, 11.63, 29.95], [2.35, 13.18, 30.48], [1.23, 2.45, 41.36], [4.0, 0.62, 41.36], [4.0, 0.86, 38.38], [1.23, 2.2, 38.38], [1.24, 2.36, 35.36], [4.02, 0.64, 35.34], [4.01, 0.89, 32.34], [1.22, 2.28, 32.38], [1.23, 5.59, 41.36], [4.0, 3.76, 41.36], [4.0, 4.0, 38.38], [1.23, 5.34, 38.38], [1.22, 5.51, 35.34], [4.01, 3.77, 35.55], [3.88, 4.03, 32.62], [1.06, 5.42, 32.34], [1.23, 8.72, 41.36], [4.0, 6.89, 41.36], [4.0, 7.13, 38.38], [1.23, 8.48, 38.38], [1.2, 8.64, 35.33], [3.98, 6.92, 35.19], [3.93, 7.18, 32.1], [1.15, 8.58, 32.33], [1.23, 11.86, 41.36], [4.0, 10.03, 41.36], [4.0, 10.27, 38.38], [1.23, 11.62, 38.38], [1.23, 11.78, 35.37], [3.99, 10.05, 35.49], [3.96, 10.23, 32.51], [1.2, 11.66, 32.41], [1.23, 15.0, 41.36], [4.0, 13.17, 41.36], [4.0, 13.41, 38.38], [1.23, 14.75, 38.38], [1.25, 14.9, 35.31], [4.0, 13.19, 35.47], [4.11, 13.49, 32.52], [1.27, 14.88, 32.2]], "relaxed_positions_A": [[3.09, 2.01, 7.1], [4.11, 0.02, 6.64], [5.54, 0.0, 8.55], [2.76, 15.67, 8.57], [1.38, 1.98, 8.62], [1.46, 5.95, 8.49], [4.13, 15.66, 10.48], [2.73, 5.87, 10.51], [2.79, 1.95, 10.54], [4.13, 3.93, 10.58], [0.0, 3.92, 12.49], [2.77, 3.92, 12.49], [1.42, 5.84, 12.49], [1.42, 2.0, 12.49], [4.13, 3.92, 14.41], [2.77, 1.96, 14.45], [2.77, 5.88, 14.45], [4.13, 0.0, 14.49], [0.0, 0.0, 16.41], [2.77, 0.0, 16.41], [1.42, 1.92, 16.41], [1.42, 5.92, 16.41], [4.13, 0.0, 18.33], [2.77, 5.88, 18.37], [2.77, 1.96, 18.37], [4.13, 3.92, 18.42], [0.0, 3.92, 20.34], [2.77, 3.92, 20.34], [1.42, 5.84, 20.34], [1.42, 2.0, 20.34], [4.13, 3.92, 22.26], [2.77, 1.96, 22.3], [2.77, 5.88, 22.3], [4.13, 0.0, 22.34], [0.0, 0.0, 24.26], [2.77, 0.0, 24.26], [1.42, 1.92, 24.26], [1.42, 5.92, 24.26], [4.14, -0.0, 26.17], [2.78, 5.9, 26.24], [2.82, 1.97, 26.16], [4.17, 3.95, 26.13], [0.13, 3.93, 27.97], [2.86, 3.85, 28.09], [1.58, 5.83, 28.33], [1.51, 2.0, 28.13], [4.28, 3.55, 29.86], [2.87, 5.44, 30.33], [3.09, 9.85, 7.1], [4.11, 7.86, 6.64], [5.54, 7.84, 8.55], [2.76, 7.82, 8.57], [1.38, 9.82, 8.62], [1.46, 13.8, 8.49], [4.13, 7.82, 10.48], [2.73, 13.72, 10.51], [2.79, 9.8, 10.54], [4.13, 11.77, 10.58], [0.0, 11.77, 12.49], [2.77, 11.77, 12.49], [1.42, 13.69, 12.49], [1.42, 9.85, 12.49], [4.13, 11.77, 14.41], [2.77, 9.8, 14.45], [2.77, 13.73, 14.45], [4.13, 7.84, 14.49], [0.0, 7.84, 16.41], [2.77, 7.84, 16.41], [1.42, 9.76, 16.41], [1.42, 13.77, 16.41], [4.13, 7.84, 18.33], [2.77, 13.73, 18.37], [2.77, 9.8, 18.37], [4.13, 11.77, 18.42], [0.0, 11.77, 20.34], [2.77, 11.77, 20.34], [1.42, 13.69, 20.34], [1.42, 9.85, 20.34], [4.13, 11.77, 22.26], [2.77, 9.8, 22.3], [2.77, 13.73, 22.3], [4.13, 7.84, 22.34], [0.0, 7.84, 24.26], [2.77, 7.84, 24.26], [1.42, 9.76, 24.26], [1.42, 13.77, 24.26], [4.14, 7.85, 26.17], [2.75, 13.75, 26.25], [2.76, 9.8, 26.21], [4.1, 11.78, 26.17], [0.03, 11.74, 28.02], [2.77, 11.71, 28.11], [1.45, 13.67, 28.3], [1.46, 9.83, 28.19], [4.17, 11.58, 29.93], [2.46, 13.21, 30.45], [1.23, 2.47, 41.39], [4.0, 0.65, 41.39], [4.0, 0.89, 38.41], [1.23, 2.23, 38.41], [1.24, 2.38, 35.38], [4.04, 0.71, 35.4], [3.99, 0.97, 32.45], [1.19, 2.34, 32.44], [1.23, 5.61, 41.39], [4.0, 3.78, 41.39], [4.0, 4.02, 38.41], [1.23, 5.37, 38.41], [1.22, 5.52, 35.35], [4.01, 3.83, 35.59], [3.89, 4.12, 32.7], [1.08, 5.42, 32.37], [1.23, 8.75, 41.39], [4.0, 6.92, 41.39], [4.0, 7.16, 38.41], [1.23, 8.5, 38.41], [1.2, 8.65, 35.39], [3.97, 6.95, 34.93], [3.99, 7.3, 31.85], [1.22, 8.57, 32.42], [1.23, 11.89, 41.39], [4.0, 10.06, 41.39], [4.0, 10.3, 38.41], [1.23, 11.64, 38.41], [1.23, 11.78, 35.38], [3.99, 10.06, 35.55], [4.01, 10.28, 32.65], [1.24, 11.66, 32.43], [1.23, 15.02, 41.39], [4.0, 13.2, 41.39], [4.0, 13.44, 38.41], [1.23, 14.78, 38.41], [1.28, 14.9, 35.17], [4.01, 13.22, 35.49], [4.15, 13.49, 32.57], [1.27, 14.91, 32.1]], "largest_force_eV_per_A": 0.047}, "notes_on_the_results": {"warnings": ["Cu₃VSe₄'s bare levels, and so the dipole, are those of its partly filled plane, and may be far from a real surface's. So may the line-up, where the crystals hardly bond.", "In the joined cell, through much of the slab of Sn, some distances between neighbours have changed by about 0.4 Å beyond any strain, so it may no longer have the structure that is named."]}, "run_times": ["structure search with the learned potential PET-MAD and D3 (136 atoms): 142 s on 16 vCPUs (AMD EPYC).", "r²SCAN+rVV10 potentials and edges of a bulk crystal in our DFT code (8 atoms): 6 s on 16 vCPUs (Intel Xeon).", "HSE06 band edges of a bulk crystal in our DFT code (8 atoms): 11 s on 16 vCPUs (Intel Xeon).", "r²SCAN+rVV10 relaxation of a slab in our DFT code, 3 runs (40 to 136 atoms): 65 to 1,273 s each on 16 vCPUs (Intel Xeon).", "r²SCAN+rVV10 single point of a slab in our DFT code, 3 runs (40 to 136 atoms): 37 to 778 s each on 16 vCPUs (Intel Xeon)."]}